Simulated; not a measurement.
{"material": "P4₁2₁2 TeO₂(101) on P-3m1 Ba₅Ta₄O₁₅(0001)", "family": "junctions of semiconductors and insulators", "design": {"substrate": "Ba5Ta4O15", "film": "TeO2", "fit": 1}, "method": "One abrupt interface between two stoichiometric slabs in vacuum, at 0 K, with the film strained to the substrate. Indices are on the axes of each space group's standard setting. Each crystal was relaxed beforehand in r²SCAN+rVV10 in VASP. The learned potential PET-MAD ranked its faces and endings, and with D3 chose the arrangement, and but for magnetic metals and some other magnets set the film's thinning and inner displacements and each slab's far face, which DFT holds as they are. r²SCAN+rVV10 in our DFT code (PAW, 480 eV, dipole correction) relaxed up to 6 Å on each side of the interface, and the same atoms of each slab alone, for up to three pairs of endings. The values are those of the pair with the highest work of separation less the cost of its two cuts, which is the potential's less what the bare slabs gain in DFT. Band edges are those of the unstrained bulk crystals in HSE06, plus any spin–orbit shift from r²SCAN in VASP, lined up by the atoms' potentials in each slab's middle, and followed to the interface along any field there.", "check_against_measurements": {"summary": "The valence offsets were compared with published measurements on 103 pairs, whatever face was measured, and the conduction offsets on 40, many of them derived from measured gaps. They were 0.91 and 0.93 eV off (root mean square). Half of the valence offsets were within 0.38 eV, but 19 missed by over 1 eV, and the worst by 3.9 eV. Sorted afterwards, those with a face that is said to be made neutral by a partly filled plane, or with a warning of a field, did no better than predicting no change, and those with a gap of over 6 eV were about 1.2 eV off. The work and the dipole are unchecked. About a fifth of the library was added after this comparison: most of its magnets, ordered alloys and semimetals, every crystal of over 24 atoms, and those with Pr, Nd or a noble gas.", "properties": {"valence offset": {"bar": "missed, with a mean error in a change of 0.92 eV, against a bar of 0.35 and 1.76 for predicting no change", "least_change_taken_as_resolved": "0.95 eV"}, "conduction offset": {"bar": "missed, with a mean error in a change of 0.70 eV, against a bar of 0.35 and 1.42 for predicting no change", "least_change_taken_as_resolved": "0.95 eV"}}}, "warnings": ["Nothing tests how far the two crystals would react in time, or whether this interface could be grown. Other faces, endings or oxygen contents can give very different values."], "caution": "Some of these results are doubtful; see the notes after them.", "substrate": {"formula": "Ba5Ta4O15", "space_group": "P-3m1", "lattice_lengths_A": [5.779, 5.779, 11.782], "face": "(0001)", "cells_in_the_ending": 1, "outer_planes_before_relaxing": "Ba, O₃ at 0.5 Å, Ta at 1.4 Å, BaO₃ at 2.8 Å", "on_the_relaxed_bare_face": "each element's outermost atom lies at a depth of 0.0 Å for Ba, 0.3 Å for O and 1.2 Å for Ta", "hse06_gap_eV": 4.35, "r2scan_rvv10_gap_without_spin_orbit_coupling_eV": 3.53, "spin_orbit_coupling_included": true, "bare_ionisation_energy_eV": 5.78, "bare_electron_affinity_eV": 1.44}, "film": {"formula": "TeO2", "space_group": "P4_12_12", "lattice_lengths_A": [4.776, 4.776, 7.6], "face": "(101)", "cells_in_the_ending": 1, "outer_planes_before_relaxing": "TeO₂, TeO at 0.9 Å, O at 1.2 Å, TeO at 1.7 Å", "on_the_relaxed_bare_face": "each element's outermost atom lies at a depth of 0.0 Å for O and 0.0 Å for Te", "note": "The lattice lengths are the unstrained crystal's, and the bare levels the strained film's.", "hse06_gap_eV": 4.13, "r2scan_rvv10_gap_without_spin_orbit_coupling_eV": 3.46, "spin_orbit_coupling_included": true, "bare_ionisation_energy_eV": 6.93, "bare_electron_affinity_eV": 2.8}, "fit": "2 cells of TeO₂(101) on 3 of Ba₅Ta₄O₁₅(0001), with [1-1-1] along [1-100], in 86.8 Å² and 264 atoms; the film is strained by +4.8% and −3.4% in the plane and −1.7% along its normal", "values": {"valence_offset_eV": -0.32, "conduction_offset_eV": -0.55, "work_of_separation_J_per_m2": 0.58, "shortest_distance_across_A": 1.95, "interface_dipole_eV": 0.82, "alignment": "staggered (type II), with the lower conduction edge in TeO₂ and the higher valence edge in Ba₅Ta₄O₁₅"}, "standard_errors": {}, "definitions": {"valence_offset_eV": "The film's valence edge less the substrate's.", "conduction_offset_eV": "The film's conduction edge less the substrate's.", "work_of_separation_J_per_m2": "The energy to part the interface into two relaxed slabs, with the film still strained.", "shortest_distance_across_A": "The shortest distance between an atom of the substrate and one of the film.", "interface_dipole_eV": "How far joining raises the film's levels against the substrate's, from where a common vacuum level puts them."}, "search": ["the learned potential PET-MAD, with D3's dispersion, relaxed 32 placings, and has a work of separation of 0.65 J/m² for this one", "Ba₅Ta₄O₁₅ ends, before relaxing and in one cell of its face, in Ba, O₃ at 0.5 Å, Ta at 1.4 Å, BaO₃ at 2.8 Å", "TeO₂ ends, before relaxing and in one cell of its face, in TeO₂, TeO at 0.9 Å, O at 1.2 Å, TeO at 1.7 Å", "TeO₂ is chiral, and the search may have laid it in either hand"], "other_endings": [], "bonding": "shortest distance across 1.95 Å (Te–O, the film's atom first); contacts within 1.17 times their covalent radii and 0.7 Å of both atoms' shortest: Te–O 2.3 per nm² at 1.95–2.15 Å, O–Ba 8.1 per nm² at 2.54–3.01 Å", "structure": {"cell_A": [[0.0, 10.01, 0.0], [-8.668, -5.005, 0.0], [0.0, 0.0, 56.0]], "symbols": "Ba O O O Ta Ba O O O Ta Ba O O O Ta O O O Ba Ta O O O Ba Ba O O O Ta Ba O O O Ta Ba O O O Ta O O O Ba Ta O O O Ba Ba O O O Ta Ba O O O Ta Ba O O O Ta O O O Ba Ta O O O Ba Ba O O O Ta Ba O O O Ta Ba O O O Ta O O O Ba Ta O O O Ba Ba O O O Ta Ba O O O Ta Ba O O O Ta O O O Ba Ta O O O Ba Ba O O O Ta Ba O O O Ta Ba O O O Ta O O O Ba Ta O O O Ba Te O O O Te O O Te O O O Te Te O O O Te O O Te O O O Te Te O O O Te O O Te O O O Te Te O O O Te O O Te O O O Te Te O O O Te O O Te O O O Te Te O O O Te O O Te O O O Te Te O O O Te O O Te O O O Te Te O O O Te O O Te O O O Te Te O O O Te O O Te O O O Te Te O O O Te O O Te O O O Te", "substrate_atoms": 144, "positions_from_the_learned_potential_A": [[-5.78, 3.34, 6.58], [-2.89, 3.37, 6.9], [-4.37, 0.82, 6.89], [-1.42, 0.81, 6.9], [-5.78, 0.0, 7.74], [-2.89, 1.67, 8.91], [-5.78, 1.7, 9.21], [-4.36, 4.15, 9.21], [-7.19, 4.15, 9.21], [-5.78, 3.34, 10.26], [-5.78, -0.0, 11.48], [-7.22, 2.5, 11.48], [-4.33, 2.5, 11.48], [-5.78, 5.0, 11.48], [-2.89, 1.67, 12.7], [-2.89, 3.32, 13.73], [-4.32, 0.84, 13.73], [-1.46, 0.84, 13.73], [-5.78, 3.34, 13.98], [-5.78, -0.0, 15.18], [-5.78, 1.64, 16.04], [-4.31, 4.18, 16.04], [-7.24, 4.18, 16.04], [-2.89, 1.67, 16.57], [-5.78, 3.34, 18.18], [-2.89, 3.36, 18.7], [-4.36, 0.82, 18.7], [-1.42, 0.82, 18.7], [-5.78, -0.0, 19.56], [-2.89, 1.67, 20.76], [-5.78, 1.68, 21.01], [-4.35, 4.16, 21.01], [-7.21, 4.16, 21.01], [-5.78, 3.34, 22.04], [-5.78, -0.0, 23.26], [-7.22, 2.5, 23.26], [-4.33, 2.5, 23.26], [-5.78, 5.0, 23.26], [-2.88, 1.69, 24.51], [-2.9, 3.33, 25.54], [-4.33, 0.83, 25.48], [-1.47, 0.82, 25.51], [-5.79, 3.34, 25.91], [-5.65, 0.01, 26.93], [-5.69, 1.57, 27.88], [-4.25, 4.34, 27.89], [-7.25, 4.34, 27.86], [-3.19, 2.12, 28.92], [-8.67, -1.66, 6.58], [-5.78, -1.63, 6.9], [-7.26, -4.18, 6.89], [-4.31, 5.81, 6.9], [-0.0, 0.0, 7.74], [-5.78, -3.34, 8.91], [-0.0, 1.7, 9.21], [-7.25, -0.85, 9.21], [-1.41, 4.15, 9.21], [-0.0, 3.34, 10.26], [0.0, 0.0, 11.48], [-1.44, 2.5, 11.48], [-7.22, -2.5, 11.48], [-0.0, 5.0, 11.48], [-5.78, -3.34, 12.7], [-5.78, -1.68, 13.73], [-7.21, 5.85, 13.73], [-4.35, 5.85, 13.73], [-0.0, 3.34, 13.98], [0.0, 0.0, 15.18], [-0.0, 1.64, 16.04], [-7.2, -0.82, 16.04], [-1.47, 4.18, 16.04], [-5.78, -3.34, 16.57], [-0.0, 3.34, 18.18], [-5.78, -1.64, 18.7], [-7.24, -4.18, 18.7], [-4.31, 5.83, 18.7], [0.0, 0.0, 19.56], [-5.78, -3.34, 20.76], [-0.0, 1.68, 21.01], [-7.24, -0.84, 21.01], [-1.43, 4.16, 21.01], [-0.0, 3.34, 22.04], [0.0, 0.0, 23.26], [-1.44, 2.5, 23.26], [-7.22, -2.5, 23.26], [-0.0, 5.0, 23.26], [-5.79, 6.66, 24.49], [-5.74, -1.69, 25.47], [-7.23, -4.14, 25.56], [-4.36, 5.87, 25.54], [-8.66, -1.66, 25.83], [-0.04, 0.0, 27.02], [-0.08, 1.61, 27.84], [-7.03, -0.95, 27.74], [-1.46, 4.19, 27.86], [-5.85, -3.29, 28.11], [-2.89, -1.66, 6.58], [-8.67, 3.37, 6.9], [-1.48, 5.83, 6.89], [-7.2, 0.81, 6.9], [-2.89, 5.01, 7.74], [-0.0, 6.67, 8.91], [-2.89, 6.71, 9.21], [-1.47, 9.16, 9.21], [-4.3, -0.85, 9.21], [-2.89, -1.67, 10.26], [-2.89, 5.0, 11.48], [-4.33, 7.51, 11.48], [-1.44, 7.51, 11.48], [-2.89, -0.0, 11.48], [-8.67, 1.67, 12.7], [-0.0, 8.32, 13.73], [-1.43, 5.85, 13.73], [-7.24, 0.84, 13.73], [-2.89, 8.34, 13.98], [-2.89, 5.0, 15.18], [-2.89, 6.65, 16.04], [-1.42, 9.19, 16.04], [-4.36, -0.82, 16.04], [-8.67, 1.67, 16.57], [-2.89, 8.34, 18.18], [-0.0, 8.37, 18.7], [-1.47, 5.83, 18.7], [-7.2, 0.82, 18.7], [-2.89, 5.0, 19.56], [-8.67, 1.67, 20.76], [-2.89, 6.69, 21.01], [-1.46, 9.17, 21.01], [-4.32, -0.84, 21.01], [-2.89, 8.34, 22.04], [-2.89, 5.0, 23.26], [-4.33, 7.51, 23.26], [-1.44, 7.51, 23.26], [-2.89, -0.0, 23.26], [-8.64, 1.67, 24.53], [-0.02, 8.34, 25.52], [-1.44, 5.82, 25.46], [-7.21, 0.84, 25.5], [-2.87, 8.34, 25.67], [-2.8, 5.04, 26.97], [-2.73, 6.73, 27.79], [-1.54, -0.85, 27.92], [-4.28, -0.87, 27.8], [-8.08, 0.55, 29.45], [-0.12, 9.06, 49.39], [-6.05, -2.05, 49.24], [-2.91, 5.33, 49.42], [-1.17, 3.17, 48.92], [-1.04, 5.03, 48.68], [-7.87, 5.34, 48.35], [-5.14, 5.48, 47.91], [-6.06, -0.92, 47.72], [-7.8, -0.2, 47.6], [-7.1, -2.63, 46.77], [-1.68, 5.33, 46.91], [-6.64, 5.57, 46.65], [-3.04, 4.34, 45.54], [-5.03, 6.2, 45.39], [-1.72, 3.03, 45.28], [-8.51, -3.82, 44.73], [-8.37, -1.91, 44.54], [-2.46, 5.72, 44.32], [-8.32, 0.81, 43.92], [-4.86, 7.02, 43.69], [-6.59, -2.19, 43.51], [-5.88, 5.31, 42.88], [-0.5, 3.33, 42.85], [-1.14, 5.96, 42.72], [-1.87, 2.24, 41.54], [-8.17, 1.56, 41.39], [-0.52, 0.93, 41.36], [-7.35, 4.08, 40.77], [-7.14, -4.04, 40.57], [-1.23, 3.59, 40.34], [-7.1, -1.31, 39.95], [-7.97, 2.39, 39.71], [-5.36, 5.7, 39.53], [-0.32, 5.69, 38.9], [-7.94, -3.8, 38.88], [-8.58, -1.17, 38.75], [-0.64, 0.12, 37.57], [-6.95, -0.57, 37.42], [-7.96, 3.81, 37.38], [-1.79, 4.46, 36.8], [-1.58, 6.35, 36.6], [-0.01, 1.47, 36.37], [-5.87, 6.57, 35.98], [-6.75, 0.25, 35.73], [-8.42, 1.16, 35.51], [-7.78, -1.4, 34.99], [-6.74, 3.9, 34.81], [-7.35, -3.22, 34.74], [-3.75, 5.63, 33.55], [-5.78, -2.61, 33.42], [-2.43, 4.24, 33.42], [-0.49, 2.4, 33.12], [-0.59, 4.23, 32.54], [-7.64, 4.33, 32.33], [-0.7, 7.64, 30.08], [-5.49, -1.74, 31.76], [-7.2, -1.03, 31.51], [-6.32, 6.21, 30.69], [-1.19, 3.99, 30.82], [-6.3, 4.36, 30.87], [-4.45, 6.56, 49.39], [-1.72, 0.46, 49.24], [-7.24, 2.82, 49.42], [-5.5, 0.67, 48.92], [-5.38, 2.53, 48.68], [-3.53, 7.85, 48.35], [-0.8, 7.98, 47.91], [-1.72, 1.59, 47.72], [-3.46, 2.3, 47.6], [-2.76, -0.13, 46.77], [-6.01, 2.83, 46.91], [-2.31, 8.08, 46.65], [-7.37, 1.84, 45.54], [-0.7, 8.7, 45.39], [-6.05, 0.53, 45.28], [-4.17, -1.32, 44.73], [-4.04, 0.59, 44.54], [-6.79, 3.22, 44.32], [-3.99, 3.31, 43.92], [-0.53, 9.52, 43.69], [-2.26, 0.31, 43.51], [-1.55, 7.81, 42.88], [-4.83, 0.83, 42.85], [-5.47, 3.46, 42.72], [-6.2, -0.26, 41.54], [-3.84, 4.06, 41.39], [-4.85, -1.58, 41.36], [-3.02, 6.58, 40.77], [-2.81, -1.54, 40.57], [-5.57, 1.09, 40.34], [-2.76, 1.19, 39.95], [-3.64, 4.89, 39.71], [-1.03, 8.2, 39.53], [-4.66, 3.18, 38.9], [-3.61, -1.3, 38.88], [-4.24, 1.34, 38.75], [-4.97, -2.38, 37.57], [-2.61, 1.94, 37.42], [-3.62, 6.31, 37.38], [-6.13, 1.96, 36.8], [-5.92, 3.85, 36.6], [-4.34, -1.03, 36.37], [-1.54, 9.07, 35.98], [-2.45, 2.75, 35.72], [-4.18, 3.56, 35.57], [-3.43, 1.04, 34.94], [-2.35, 6.59, 34.87], [-3.0, -0.79, 34.74], [-8.11, 3.01, 33.72], [-1.52, -0.22, 33.26], [-7.04, 1.66, 33.06], [-4.74, -0.19, 32.77], [-4.75, 1.78, 32.52], [-3.26, 6.84, 32.27], [-4.8, 4.25, 32.01], [-1.27, 0.88, 31.74], [-2.86, 1.93, 31.86], [-2.41, -0.1, 30.42], [-5.38, 1.79, 30.79], [-2.33, 8.17, 29.42]], "relaxed_positions_A": [[-5.78, 3.34, 6.58], [-2.89, 3.37, 6.9], [-4.37, 0.82, 6.89], [-1.42, 0.81, 6.9], [-5.78, 0.0, 7.74], [-2.89, 1.67, 8.91], [-5.78, 1.7, 9.21], [-4.36, 4.15, 9.21], [-7.19, 4.15, 9.21], [-5.78, 3.34, 10.26], [-5.78, 0.0, 11.48], [-7.22, 2.5, 11.48], [-4.33, 2.5, 11.48], [-5.78, 5.0, 11.48], [-2.89, 1.67, 12.7], [-2.89, 3.32, 13.73], [-4.32, 0.84, 13.73], [-1.46, 0.84, 13.73], [-5.78, 3.34, 13.98], [-5.78, 0.0, 15.18], [-5.78, 1.64, 16.04], [-4.31, 4.18, 16.04], [-7.24, 4.18, 16.04], [-2.89, 1.67, 16.57], [-5.78, 3.34, 18.18], [-2.89, 3.36, 18.7], [-4.36, 0.82, 18.7], [-1.42, 0.82, 18.7], [-5.78, 0.0, 19.56], [-2.89, 1.67, 20.76], [-5.78, 1.68, 21.01], [-4.35, 4.16, 21.01], [-7.21, 4.16, 21.01], [-5.78, 3.34, 22.04], [-5.78, 0.0, 23.26], [-7.22, 2.5, 23.26], [-4.33, 2.5, 23.26], [-5.78, 5.0, 23.26], [-2.88, 1.69, 24.49], [-2.9, 3.33, 25.55], [-4.33, 0.83, 25.48], [-1.47, 0.82, 25.5], [-5.8, 3.34, 25.9], [-5.65, 0.01, 26.91], [-5.71, 1.57, 27.87], [-4.25, 4.36, 27.89], [-7.26, 4.34, 27.88], [-3.18, 2.11, 28.83], [-8.67, -1.66, 6.58], [-5.78, -1.63, 6.9], [-7.26, -4.18, 6.89], [-4.31, 5.81, 6.9], [-0.0, 0.0, 7.74], [-5.78, -3.34, 8.91], [-0.0, 1.7, 9.21], [-7.25, -0.85, 9.21], [-1.41, 4.15, 9.21], [-0.0, 3.34, 10.26], [0.0, 0.0, 11.48], [-1.44, 2.5, 11.48], [-7.22, -2.5, 11.48], [0.0, 5.0, 11.48], [-5.78, -3.34, 12.7], [-5.78, -1.68, 13.73], [-7.21, 5.85, 13.73], [-4.35, 5.85, 13.73], [0.0, 3.34, 13.98], [0.0, 0.0, 15.18], [0.0, 1.64, 16.04], [-7.2, -0.82, 16.04], [-1.47, 4.18, 16.04], [-5.78, -3.34, 16.57], [0.0, 3.34, 18.18], [-5.78, -1.64, 18.7], [-7.24, -4.18, 18.7], [-4.31, 5.83, 18.7], [0.0, 0.0, 19.56], [-5.78, -3.34, 20.76], [0.0, 1.68, 21.01], [-7.24, -0.84, 21.01], [-1.43, 4.16, 21.01], [0.0, 3.34, 22.04], [0.0, 0.0, 23.26], [-1.44, 2.5, 23.26], [-7.22, -2.5, 23.26], [0.0, 5.0, 23.26], [-5.78, 6.66, 24.47], [-5.74, -1.69, 25.46], [-7.22, -4.14, 25.57], [-4.36, 5.88, 25.55], [-8.66, -1.67, 25.79], [-0.04, 0.0, 27.0], [-0.09, 1.61, 27.83], [-7.04, -0.96, 27.72], [-1.47, 4.16, 27.83], [-5.85, -3.29, 28.06], [-2.89, -1.66, 6.58], [-8.67, 3.37, 6.9], [-1.48, 5.83, 6.89], [-7.2, 0.81, 6.9], [-2.89, 5.01, 7.74], [-0.0, 6.67, 8.91], [-2.89, 6.71, 9.21], [-1.47, 9.16, 9.21], [-4.3, -0.85, 9.21], [-2.89, -1.67, 10.26], [-2.89, 5.0, 11.48], [-4.33, 7.51, 11.48], [-1.44, 7.51, 11.48], [-2.89, 0.0, 11.48], [-8.67, 1.67, 12.7], [0.0, 8.32, 13.73], [-1.43, 5.85, 13.73], [-7.24, 0.84, 13.73], [-2.89, 8.34, 13.98], [-2.89, 5.0, 15.18], [-2.89, 6.65, 16.04], [-1.42, 9.19, 16.04], [-4.36, -0.82, 16.04], [-8.67, 1.67, 16.57], [-2.89, 8.34, 18.18], [0.0, 8.37, 18.7], [-1.47, 5.83, 18.7], [-7.2, 0.82, 18.7], [-2.89, 5.0, 19.56], [-8.67, 1.67, 20.76], [-2.89, 6.69, 21.01], [-1.46, 9.17, 21.01], [-4.32, -0.84, 21.01], [-2.89, 8.34, 22.04], [-2.89, 5.0, 23.26], [-4.33, 7.51, 23.26], [-1.44, 7.51, 23.26], [-2.89, 0.0, 23.26], [-8.64, 1.67, 24.52], [-0.02, 8.33, 25.53], [-1.45, 5.81, 25.46], [-7.21, 0.84, 25.5], [-2.86, 8.34, 25.64], [-2.79, 5.04, 26.95], [-2.65, 6.72, 27.79], [-1.55, -0.83, 27.92], [-4.28, -0.88, 27.78], [-8.16, 0.56, 29.35], [-0.15, 9.06, 49.32], [-6.08, -2.05, 49.17], [-2.93, 5.32, 49.35], [-1.2, 3.17, 48.85], [-1.07, 5.03, 48.62], [-7.9, 5.34, 48.29], [-5.17, 5.47, 47.84], [-6.08, -0.92, 47.65], [-7.83, -0.2, 47.53], [-7.12, -2.64, 46.7], [-1.7, 5.33, 46.84], [-6.67, 5.57, 46.58], [-3.07, 4.34, 45.48], [-5.06, 6.2, 45.33], [-1.75, 3.03, 45.21], [-8.53, -3.82, 44.67], [-8.4, -1.91, 44.48], [-2.49, 5.72, 44.25], [-8.35, 0.81, 43.86], [-4.89, 7.02, 43.62], [-6.62, -2.19, 43.44], [-5.91, 5.31, 42.81], [-0.53, 3.33, 42.78], [-1.16, 5.96, 42.66], [-1.89, 2.24, 41.48], [-8.2, 1.56, 41.32], [-0.55, 0.92, 41.29], [-7.38, 4.08, 40.71], [-7.17, -4.04, 40.5], [-1.26, 3.59, 40.28], [-7.12, -1.32, 39.89], [-8.0, 2.39, 39.65], [-5.39, 5.69, 39.47], [-0.35, 5.68, 38.84], [-7.97, -3.8, 38.81], [-8.6, -1.17, 38.68], [-0.67, 0.12, 37.51], [-6.97, -0.57, 37.35], [-7.99, 3.8, 37.32], [-1.82, 4.46, 36.73], [-1.61, 6.35, 36.53], [-0.03, 1.47, 36.3], [-5.9, 6.57, 35.91], [-6.79, 0.24, 35.66], [-8.46, 1.15, 35.47], [-7.8, -1.4, 34.95], [-6.77, 3.95, 34.77], [-7.37, -3.21, 34.67], [-3.79, 5.62, 33.47], [-5.83, -2.57, 33.36], [-2.47, 4.24, 33.36], [-0.5, 2.41, 33.05], [-0.62, 4.23, 32.48], [-7.64, 4.3, 32.25], [-0.75, 7.65, 30.09], [-5.53, -1.72, 31.7], [-7.22, -1.0, 31.45], [-6.36, 6.21, 30.66], [-1.23, 4.01, 30.78], [-6.3, 4.36, 30.8], [-4.48, 6.56, 49.32], [-1.74, 0.45, 49.17], [-7.27, 2.82, 49.35], [-5.53, 0.66, 48.85], [-5.41, 2.53, 48.62], [-3.56, 7.84, 48.29], [-0.83, 7.98, 47.84], [-1.75, 1.59, 47.65], [-3.49, 2.3, 47.53], [-2.79, -0.13, 46.7], [-6.04, 2.82, 46.84], [-2.33, 8.07, 46.58], [-7.4, 1.84, 45.48], [-0.73, 8.7, 45.33], [-6.08, 0.53, 45.21], [-4.2, -1.32, 44.67], [-4.06, 0.59, 44.48], [-6.82, 3.21, 44.25], [-4.02, 3.31, 43.86], [-0.56, 9.52, 43.62], [-2.28, 0.31, 43.44], [-1.58, 7.81, 42.81], [-4.86, 0.82, 42.78], [-5.5, 3.46, 42.66], [-6.23, -0.26, 41.48], [-3.87, 4.06, 41.32], [-4.88, -1.58, 41.29], [-3.05, 6.58, 40.71], [-2.84, -1.54, 40.5], [-5.59, 1.09, 40.28], [-2.79, 1.19, 39.89], [-3.66, 4.89, 39.65], [-1.06, 8.2, 39.47], [-4.69, 3.18, 38.84], [-3.64, -1.3, 38.81], [-4.27, 1.33, 38.68], [-5.0, -2.39, 37.51], [-2.64, 1.93, 37.35], [-3.65, 6.31, 37.32], [-6.15, 1.95, 36.73], [-5.94, 3.84, 36.53], [-4.37, -1.04, 36.3], [-1.56, 9.07, 35.91], [-2.48, 2.75, 35.66], [-4.21, 3.55, 35.52], [-3.42, 1.03, 34.88], [-2.38, 6.59, 34.82], [-3.02, -0.8, 34.67], [-8.1, 3.03, 33.65], [-1.53, -0.23, 33.22], [-7.02, 1.66, 33.07], [-4.77, -0.16, 32.7], [-4.74, 1.79, 32.47], [-3.3, 6.83, 32.21], [-4.82, 4.28, 31.96], [-1.31, 0.84, 31.67], [-2.86, 1.94, 31.82], [-2.47, -0.11, 30.41], [-5.39, 1.84, 30.75], [-2.36, 8.16, 29.37]], "largest_force_eV_per_A": 0.174}, "notes_on_the_results": {"warnings": ["The joined cell has rearranged, moving an atom of Ba in Ba₅Ta₄O₁₅ by 1.6 Å and an atom of O in TeO₂ by 2.0 Å, and another search could end elsewhere.", "The crystals have begun to react or mix, and the values include that. These atoms have lost at least half of their shortest bonds to their own crystal, and are bonded to the other: 1 Ba of Ba₅Ta₄O₁₅ (from O to O) and 1 O of TeO₂ (from Te to Ba)."]}, "run_times": ["structure search with the learned potential PET-MAD and D3 (264 atoms): 1,090 s on 16 vCPUs (AMD EPYC).", "r²SCAN+rVV10 potentials and edges of a bulk crystal in our DFT code, 2 runs (12 to 24 atoms): 5 to 6 s each on 16 vCPUs (AMD EPYC).", "HSE06 band edges of a bulk crystal in our DFT code (24 atoms): 8 s on 60 vCPUs (AMD EPYC).", "HSE06 band edges of a bulk crystal in our DFT code (12 atoms): 10 s on 16 vCPUs (AMD EPYC).", "r²SCAN+rVV10 relaxation of a slab in our DFT code, 3 runs (120 to 264 atoms): 216 to 1,563 s each on 16 vCPUs (Intel Xeon).", "r²SCAN+rVV10 single point of a slab in our DFT code (264 atoms): 450 s on 60 vCPUs (Intel Xeon).", "r²SCAN+rVV10 single point of a slab in our DFT code, 2 runs (120 to 144 atoms): 217 to 609 s each on 16 vCPUs (Intel Xeon)."]}